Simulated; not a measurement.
{"what": "One Ne atom of 25 eV hits Si(100)-(2×1), with one Br on each dimer atom, along the normal, as an ion from a plasma would", "aimed_at": "point 1 of an evenly scattered sequence", "series": "Other records change one of the energy, the projectile, the angle, the aim and the surface.", "method": "Born–Oppenheimer dynamics on r²SCAN forces from plane-wave PAW DFT in VASP, at a cutoff of 400 eV, with the PAW files Si_GW, H_GW, Br_GW and Ne_GW, the Γ point, Gaussian smearing of 0.08 eV and no dipole correction. Our script moved the atoms by velocity Verlet, with a varying time step. The slab was relaxed in r²SCAN, to forces of 0.04 eV/Å, and starts at rest, with no thermal or zero-point motion. The Ne arrives as a neutral atom with 25 eV far from the surface, and stands for an ion that has been neutralised on its way in. The atoms at the slab's back are on weak springs, with friction and a mass of at least 16 daltons, so that they take up the shock as a deep solid would. Atoms over 6.1 Å to the side of the first contact have a weaker friction, which takes up what would have spread sideways, unless the projectile has touched them or they're off their sites. Spin-polarised states are tried as atoms come loose. They're also tried every 70 steps while a bond is broken. From 388 fs on, up to 32 more trials come every four steps while a recoil of B, C, N, O, S, Se, Mo or W that has been torn from its bonds has no moment, or has come back with a high spin (when a lower one is tried), and up to 20 of them every ten steps while a bond is broken and there's no spin. A torn recoil counts as loose. If a trial's state is lower, and the atom or group that gains the moment is loose, that gets the difference back as motion, having been pulled back by too high a state. Otherwise the difference is lost. Whatever comes clear of the slab is taken out of the cell, and its energy is corrected for the rest of its way by calculating it and the slab apart. The run ends 60 fs after the last atom had 1 eV or was on its way out, or at a limit of time or steps. It goes on for up to 510 fs after the hardest collision while a halogen, or a projectile heavier than He, is driven in and most of the energy is potential, since it may then rebound. If a bond has changed, an atom other than H is over 2 Å from its place, or the slab has gained or lost an atom, it's then relaxed with its back held, which is a sudden quench.", "surface": "The slab was cut from the bulk crystal, with 7 atomic layers and an H-capped back. The lowest 2 layers and their H are held. For this impact it was repeated sideways, to 2 times the area and thickened by 2.7 Å of its crystal. The cell is Si₁₄₄Br₁₆H₃₂, over 236 Å², and 13.7 Å thick. Here only 64 atoms count as its back, and the rest are free.", "known_errors": "This is one trajectory, and no yield or mean. The first collision changes smoothly with the aim and the energy, but what leaves and what damage stays can change wholly with a shift of a few tenths of an Å, as a real surface's vibrations would bring. The surface is undamaged, where one under a plasma is soon disordered. The electrons stay in their ground state, so an ion's neutralisation energy and any heating of the electrons are left out. Along the part of its path that lies no more than 1 Å outside the slab, Lindhard and Scharff's formula puts the projectile's loss to them at 2.4 eV (9% of its energy), which is only a rough guide for so slow an atom. The usual cells' sizes and frictions were tested with the learned potential NEP89 and a ZBL repulsion, on 780 impacts of Ar at 25 to 75 eV on 13 surfaces, against cells of about 800 to 1,500 atoms, which for the amorphous ones were wider but no deeper. The projectile's fate was the same in 97%, and the energy that it kept differed by a mean 0.4% of the impact's. Where either cell lost an atom off its top, both lost as many in about 70%. The counts of broken bonds differed by 28% of their mean. This sort of impact hasn't been checked against measurements.", "depths": "Depths count down from the host's top, which is the highest atom of its own elements in the slab at rest, outside any loose molecule, and are negative above that. Bonds are judged by distance.", "first_atoms_near_the_line_of_flight_in_r²SCAN": [{"atom": "Br", "depth_Å": -2.1, "off_the_line_by_Å": 0.93, "bonded_to": "1 Si", "its_shortest_bond_Å": 2.22, "Bader_charge_e": -0.65}, {"atom": "Si", "depth_Å": 0.0, "off_the_line_by_Å": 0.7, "bonded_to": "3 Si and 1 Br", "its_shortest_bond_Å": 2.22, "Bader_charge_e": 0.69}, {"atom": "Si", "depth_Å": 1.2, "off_the_line_by_Å": 1.33, "bonded_to": "4 Si", "its_shortest_bond_Å": 2.35}, {"atom": "Si", "depth_Å": 2.69, "off_the_line_by_Å": 1.8, "bonded_to": "4 Si", "its_shortest_bond_Å": 2.33}], "outcome_in_r²SCAN": "The Ne is reflected, and keeps 5.89 eV (23.5% of its energy). Knocked off the top: Br. Once relaxed, atoms of the slab that have moved by over 1 Å: 1 Si and 1 Br (the deepest began level with the host's top). The furthest move is 2.25 Å. Bonds between its remaining atoms that are broken: 1 Si–Br and 1 Si–Si. New ones: 1 Si–Br and 1 Si–Si (2.24 to 2.41 Å).", "the_trajectory_in_r²SCAN": {"fs": 616, "steps": 275, "the_projectile's_greatest_depth_Å": -0.78, "its_closest_approaches_Å": {"Br": 1.46, "Si": 1.87}, "falls_to_a_lower_electronic_state": ["0.10 eV at 91 fs"], "what_came_clear": [{"what": "Ne", "through": "the top", "clear_after_fs": 212, "kinetic_energy_far_away_eV": 5.89, "degrees_from_the_normal": 49, "turned_by_degrees": 131, "cost_of_the_rest_of_its_way_when_taken_out_eV": -0.01}, {"what": "Br", "through": "the top", "clear_after_fs": 556, "from_depths_Å": [-2.1], "kinetic_energy_far_away_eV": 0.38, "degrees_from_the_normal": 26, "cost_of_the_rest_of_its_way_when_taken_out_eV": 0.29}], "greatest_kinetic_energy_of_one_of_the_slab's_atoms_eV": {"Si": {"in_the_trajectory": 0.51, "from_a_head-on_collision_of_two_free_atoms": 24.33}, "Br": {"in_the_trajectory": 7.82, "from_a_head-on_collision_of_two_free_atoms": 16.1}}, "where_the_energy_is_at_the_end_eV": {"the_motion_of_all_that_left": 6.27, "the_motion_of_all_that_stayed": 3.4, "potential_energy": 7.46, "taken_up_by_friction": 7.8, "lost_in_changes_of_electronic_state": 0.1, "lost_by_the_total's_error": -0.04}, "some_steps": {"columns": ["fs", "the projectile's depth, Å", "its kinetic energy, eV", "its nearest atom, Å", "the slab's kinetic energy, eV", "the potential energy, eV"], "rows": [[0.8, -5.37, 24.99, "Br 3.40", 0.0, 0.01], [5.0, -4.72, 24.91, "Br 2.78", 0.0, 0.09], [9.3, -4.07, 23.95, "Br 2.18", 0.0, 1.02], [13.7, -3.43, 18.05, "Br 1.65", 0.18, 6.72], [16.9, -3.07, 11.21, "Br 1.46", 1.3, 12.54], [19.5, -2.86, 10.41, "Br 1.51", 3.29, 11.29], [25.3, -2.58, 16.35, "Br 2.11", 6.48, 2.07], [30.5, -2.38, 17.26, "Br 2.59", 6.67, 1.0], [68.4, -1.02, 5.54, "Si 2.01", 13.29, 6.12], [113.5, -1.37, 5.87, "Si 2.30", 8.98, 9.92], [165.4, -3.59, 5.85, "Br 2.82", 6.07, 12.19], [208.8, -5.67, 5.89, "Br 3.68", 5.94, 11.23], [250.5, null, null, null, 4.49, 12.1], [586.5, null, null, null, 3.31, 7.89]]}}, "the_hardest_collision": {"about": "The step with the greatest force on the projectile, before anything had left. Its potential energy counts from the slab at rest and the projectile far away, and is a single point in each method on r²SCAN's structures. ", "fs": 16.9, "depth_Å": -3.07, "nearest_atom": "Br", "distance_Å": 1.46, "r²SCAN_force_eV_per_Å": 37.0, "the_projectile's_kinetic_energy_eV": 11.21, "potential_energy_eV": {"r²SCAN": 12.54, "r²SCAN+rVV10": 12.46, "PBEsol": 11.97, "RPBE": 12.76}, "the_methods'_spread": "0.79 eV, which is 3% of the impact's energy"}, "afterwards": {"about": "The slab was relaxed in r²SCAN to forces of 0.06 eV/Å, which can leave a few tenths of an eV of strain. The lasting energy is that of this slab, and of each atom or group that was taken out, relaxed and at rest, over the untouched slab's and the free projectile's. The other methods' are single points on r²SCAN's structures. One k-point couples the damage to its periodic images, so each method's value includes +0.21 eV, by which a shifted 2×2 mesh changes r²SCAN's on the same structures.", "lasting_energy_eV (negative is downhill)": {"r²SCAN": 5.16, "r²SCAN+rVV10": 5.26, "PBEsol": 5.06, "RPBE": 4.85}, "methods_on_its_sign": "they agree", "starting_places_with_no_like_atom_within_1_Å": "1 Si and 2 Br", "net_moment_before_and_after_μB": [0.0, 1.0], "the_furthest_moves_of_over_1_Å": ["Br from 0.93 0.06 2.10 to 3.05 -0.12 1.38", "Si from 0.41 0.57 0.00 to 0.53 1.01 -0.93"]}, "starting_structure": {"about": "36 atoms at and beneath the first contact, relaxed in r²SCAN. All places are in Cartesian Å, with x and y from the aim, and z from the host's top. The line of flight crosses x = y = 0 at z = 4.09.", "cell": [[10.872, 10.872, 0.0], [-10.872, 10.872, 0.0], [0.0, 0.0, 27.7]], "r²SCAN_gap_on_these_k-points_eV": 1.2, "atoms": ["Br 0.93 0.06 2.10", "Br -1.79 -2.66 2.10", "Br -1.81 2.79 2.10", "Br 3.63 -2.65 2.10", "Br -4.53 0.07 2.10", "Br 3.64 2.78 2.10", "Br 0.91 -5.36 2.10", "Br 0.91 5.51 2.10", "Si 0.41 0.57 0.00", "Si -1.30 2.28 -0.01", "Si -2.31 -2.15 0.00", "Si -4.01 -0.44 -0.01", "Si 3.13 3.29 0.00", "Si 1.42 5.00 -0.01", "Si 4.14 -3.16 -0.01", "Si 1.42 -5.87 -0.01", "Si -0.51 -1.23 -1.20", "Si 2.21 1.49 -1.20", "Si -3.23 -3.94 -1.20", "Si -3.09 1.36 -1.21", "Si -0.38 4.08 -1.21", "Si 2.34 -4.08 -1.21", "Si 5.06 -1.36 -1.21", "Si -5.81 -1.36 -1.21", "Si 0.91 -2.65 -2.45", "Si 3.63 0.07 -2.45", "Si -4.52 2.79 -2.45", "Si -1.80 -5.37 -2.45", "Si -1.80 0.06 -2.69", "Si 0.92 2.78 -2.69", "Si -4.52 -2.66 -2.69", "Si 2.28 -1.29 -3.84", "Si -0.44 -4.01 -3.84", "Si -0.44 1.42 -4.02", "Si -3.16 -1.30 -4.02", "Si 0.95 0.03 -5.29"]}, "run_times": ["r²SCAN relaxation in VASP (192 atoms): 1,240 s on 32 vCPUs (AMD EPYC).", "single points of a free atom or molecule in VASP, in several spin states (r²SCAN), 2 runs (1 atoms): 35 to 69 s each on 16 vCPUs (AMD EPYC).", "a leg of a r²SCAN trajectory in VASP, 12 runs (193 atoms): 3,389 to 14,243 s each on 32 vCPUs (AMD EPYC, Intel Xeon).", "single points in VASP (r²SCAN, r²SCAN+rVV10, PBEsol, RPBE), 3 runs (191 to 193 atoms): 563 to 1,239 s each on 32 vCPUs (AMD EPYC, Intel Xeon).", "single points of a free atom or molecule in VASP, in several spin states (r²SCAN, r²SCAN+rVV10, PBEsol, RPBE), 2 runs (1 atoms): 70 to 72 s each on 16 vCPUs (AMD EPYC).", "r²SCAN relaxation in VASP, after an impact (191 atoms): 3,668 s on 32 vCPUs (AMD EPYC).", "single point in VASP (r²SCAN), 2 runs (191 to 192 atoms): 621 to 771 s each on 32 vCPUs (AMD EPYC, Intel Xeon).", "r²SCAN single point in VASP, with Bader's charges by critic2 (192 atoms): 284 s on 32 vCPUs (AMD EPYC)."]}